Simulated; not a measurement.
{"property": "cleavage with guests", "host": "Si", "host_structure": "diamond-cubic", "plane": "(1 1 1)", "guest": "H between sites", "coverage": "1.95 per nm², which is 1 in 4 of the plane's own cells", "series": ["The cleavage of diamond-cubic Si on (1 1 1), with guests between sites, 1 in 4 cells", "The cleavage of diamond-cubic Si on (1 1 1), with H between sites"], "definition": "The guests lie in an ordered sheet at the cut. The work of separation is the energy to part the crystal at a cut, per unit area, and so is the sum of the two new faces' energies. The rigid one moves the two sides apart with no atom relaxed, and the traction is its slope with the opening. The relaxed work's change for each guest is the guest's energy on the new face less that in the crystal, which is the segregation energy in Rice and Wang's theory of embrittlement. A negative one weakens the crystal. The number of guests is fixed, as in a fast fracture, and every cell is neutral. The relaxed work takes them from their lowest form in the crystal to their lowest on a face, and the rigid one parts the crystal as it has relaxed around them. The rigid values are those of one cut. The cut one layer further along, or one that leaves the guests on the other half, can be weaker. Other defects of the same atoms in the crystal, such as a guest on a host atom's site, with that atom pushed out, weren't searched, and may be lower. The z axis is the plane's normal, so a slab's upper face is (1 1 1).", "method": "r²SCAN in VASP 6.6.1 (a patched build), on 48 sites that are 18.8 Å thick, in a cell of 7.69 × 7.69 Å at 60°, with about 12.5 Å of vacuum once they're apart. The learned potential PET-MAD ranked the plane's cuts, of which r²SCAN's lowest was taken, and searched the clean faces for a reconstruction in this cell. It then relaxed the guest from a grid over the faces and from just under them, and from the crystal's empty spheres and bonds near the cut, in 274 relaxations. r²SCAN relaxed the lowest forms, and every value and structure here is DFT's. In the crystal the plane's lattice and the cell's lean were held, and its height relaxed on the coarser mesh, so the traction at no opening isn't quite zero. Moments were tried with the guest in the crystal and on a face. Proposed forms in which a layer peels off, or a whole dense plane of a clean face slides onto other sites, were left out, since in a metastable crystal they begin another phase. The slab's middle, with 16 of its atoms, was held as in the crystal. The rest was relaxed on 9 k-points, and the energy is on 25 k-points, with Gaussian smearing of 0.1 eV and, where its faces differ, a dipole correction. A relaxation had that only if the slab has a gap and its two vacuum levels differ by over 1 eV. The closed cell has the same points in the plane, and its cut was opened by lengthening its third vector, with fewer points along that as it opens. All values are from plane waves to 600 eV and the PAW datasets Si and H_GW. Stresses were corrected for the basis's Pulay stress. Moments, parallel on each face, were tried on the atoms that lose bonds, in the rigid cut and in any low slab with a gap under 0.6 eV. A magnetic state is given if it's over 4 meV lower, so where moments are just setting in, a traction can be too high by a few per cent of the peak. PBEsol and r²SCAN+rVV10 repeated the key energies, and the traction at r²SCAN's peak, as single points on its structures, strained to their own lattices, but for r²SCAN+rVV10, which is on r²SCAN's. HSE06 repeated the relaxed work on the unstrained structures and 4 k-points, with r²SCAN's change to the finer mesh added. The other functionals had the starting moments of r²SCAN's magnetic states, and tried no others. But where the guest's odd electron had no moment, HSE06 was also run with the cell's moment held at 1 μB, and the lower state is given. Holding it raised the closed cell by 0.12 eV. Bader's charges are from critic2. Its grid moves them by up to 0.07 e among the perfect crystal's like atoms, whose mean is given. In Si's buckled faces they make the raised atoms positive, though those are usually held to take the electrons, so they aren't a measure of how the dangling bonds are filled. Neighbours are listed out to 2.87 Å, or to 1.22 times the nearest one's distance if that is more, and gaps are those on the k-mesh. There is no spin–orbit coupling, zero-point motion or temperature.", "known_errors": "Values of this sort haven't been checked against measurements. In a few tests, a finer k-mesh, a thicker slab or single points in a second code, our DFT code, moved a guest's change in the relaxed work by about 0.01 eV, or under 1% of its cell's work. A harder search of 9 random cases moved none by over 0.01 eV. Those forms are included, but a face, or a guest on a site, may have a lower one too. The changes in the rigid work and the traction depend far more on the guest's form, and on how it lies to the cut: with N in AlN, two equally low forms give the first as 0.0 and −1.0 eV. ", "doubts": ["Some of these results are doubtful; see the notes after them."], "agreement_on_that_change": "The methods agree on the sign. They span 0.9 eV, or 37% of their mean size.", "change_in_the_relaxed_work_percent": {"r2SCAN": -27.0, "PBEsol": -20.2, "r2SCAN+rVV10": -24.8, "HSE06": -27.9}, "change_in_the_rigid_work_eV_per_guest": {"r2SCAN": -2.24, "PBEsol": -2.23, "r2SCAN+rVV10": -2.24}, "change_in_the_peak_traction_percent": {"r2SCAN": -21.5, "PBEsol": -17.7, "r2SCAN+rVV10": -20.7}, "agreement_on_the_traction's_change": "The methods agree on the sign. They span 3.8 percentage points, or 19% of their mean size.", "relaxed_work_of_separation_J_per_m2": {"with_guests": {"r2SCAN": 2.21, "PBEsol": 2.26, "r2SCAN+rVV10": 2.48, "HSE06": 2.2}, "clean": {"r2SCAN": 3.03, "PBEsol": 2.84, "r2SCAN+rVV10": 3.3, "HSE06": 3.06}}, "peak_traction_GPa": {"with_guests": {"r2SCAN": 17.5, "PBEsol": 17.6, "r2SCAN+rVV10": 18.0}, "clean": {"r2SCAN": 22.2, "PBEsol": 21.4, "r2SCAN+rVV10": 22.7}}, "cut": {"bonds_broken_in_the_cell": "4 Si–Si of 2.36 Å", "outermost_atoms": "4 Si on both faces", "gap_between_its_atomic_planes_ang": 2.36}, "perfect_crystal_r2SCAN": {"space_group": "Fd-3m (227)", "conventional_cell_to_which_the_indices_refer": {"a_ang": 5.44}, "gap_eV": 0.8, "atoms": [{"element": "Si", "neighbours_ang": "4 Si at 2.356", "bader_charge_e": 0.0}]}, "guest_in_the_crystal_r2SCAN": {"distance_from_the_cut's_middle_ang": 0.0, "neighbours_ang": "2 Si at 1.628", "bader_charge_e": -0.69, "expansion_along_the_normal_ang": 0.13, "gap_eV": 0.0, "starts_on_the_coarser_mesh": [{"start": "one of the search's", "energy_eV": 0.02, "distance_from_the_cut's_middle_ang": 0.0, "neighbours_ang": "2 Si at 1.624"}, {"start": "one of the search's", "energy_eV": 0.08, "distance_from_the_cut's_middle_ang": 1.52, "neighbours_ang": "2 Si at 1.589"}, {"start": "one of the search's", "energy_eV": 0.08, "distance_from_the_cut's_middle_ang": 1.59, "neighbours_ang": "2 Si at 1.594"}, {"start": "a trial of moments on every atom", "ended": "as the one given"}, {"start": "the largest empty sphere, with a moment", "energy_eV": 0.42, "distance_from_the_cut's_middle_ang": 0.4, "neighbours_ang": "4 Si at 2.333, 6 Si at 2.729", "moment_muB": 0.22}, {"start": "a shake of the best", "energy_eV": 0.0}], "structure": {"cell_ang": [[7.693, 0.0, 0.0], [3.847, 6.663, 0.0], [0.0, 0.0, 18.978]], "atoms_ang": ["Si 1.922 1.117 1.629", "Si 3.902 2.259 2.049", "Si 3.863 2.237 4.401", "Si 5.769 3.337 5.220", "Si 5.769 3.337 7.557", "Si 7.695 4.449 8.314", "Si 7.690 4.447 10.666", "Si 9.616 5.558 11.422", "Si 9.616 5.558 13.760", "Si 11.522 6.659 14.579", "Si 11.483 6.636 16.931", "Si 13.462 7.779 17.351", "Si 3.839 4.452 1.185", "Si 5.769 5.493 2.049", "Si 5.769 5.539 4.401", "Si 7.694 6.668 5.157", "Si 7.694 6.668 7.519", "Si 9.616 7.776 8.314", "Si 9.616 7.782 10.666", "Si 11.537 8.891 11.461", "Si 11.538 8.890 13.823", "Si 13.462 10.020 14.579", "Si 13.462 10.065 16.931", "Si 15.393 11.107 17.795", "Si 5.769 1.109 1.185", "Si 7.636 2.259 2.049", "Si 7.675 2.237 4.401", "Si 9.616 3.339 5.157", "Si 9.616 3.339 7.519", "Si 11.537 4.449 8.314", "Si 11.541 4.447 10.666", "Si 13.462 5.556 11.461", "Si 13.462 5.557 13.823", "Si 15.403 6.659 14.579", "Si 15.442 6.636 16.931", "Si 17.309 7.787 17.795", "Si 7.699 4.452 1.185", "Si 9.616 5.558 1.995", "Si 9.616 5.558 4.365", "Si 11.538 6.668 5.157", "Si 11.537 6.668 7.519", "Si 13.462 7.779 8.308", "Si 13.462 7.779 10.672", "Si 15.387 8.891 11.461", "Si 15.387 8.890 13.823", "Si 17.309 10.000 14.615", "Si 17.309 10.000 16.985", "Si 19.225 11.107 17.795", "H 1.922 1.117 18.979"]}}, "guest_on_a_face_r2SCAN": {"face": "upper", "height_over_the_host's_outermost_atom_ang": 1.49, "neighbours_ang": "1 Si at 1.491", "bader_charge_e": -0.63, "moment_muB": 0.0, "ionisation_energy_of_the_highest_filled_level_which_may_be_a_surface_state_eV": {"upper_face": 4.73, "lower_face": 4.88}, "moment_muB_per_cell": 3.0, "starts_on_the_coarser_mesh": [{"start": "one of the search's", "energy_eV": 0.29, "face": "upper", "height_over_the_host's_outermost_atom_ang": 1.08, "neighbours_ang": "1 Si at 1.490"}, {"start": "one of the search's", "energy_eV": 0.36, "face": "upper", "height_over_the_host's_outermost_atom_ang": 1.35, "neighbours_ang": "1 Si at 1.491"}, {"start": "one of the search's", "energy_eV": 0.63, "face": "upper", "height_over_the_host's_outermost_atom_ang": 1.4, "neighbours_ang": "1 Si at 1.491"}, {"start": "one of the search's", "energy_eV": 0.53, "face": "upper", "height_over_the_host's_outermost_atom_ang": 1.08, "neighbours_ang": "1 Si at 1.490"}, {"start": "a trial of moments", "energy_eV": 0.17, "face": "upper", "height_over_the_host's_outermost_atom_ang": 1.11, "neighbours_ang": "1 Si at 1.491", "moment_muB": 0.0}, {"start": "a trial of moments", "energy_eV": 0.24, "face": "upper", "height_over_the_host's_outermost_atom_ang": 1.36, "neighbours_ang": "1 Si at 1.491", "moment_muB": 0.0}, {"start": "a trial of moments", "energy_eV": 0.47, "face": "upper", "height_over_the_host's_outermost_atom_ang": 1.41, "neighbours_ang": "1 Si at 1.492", "moment_muB": 0.01}, {"start": "a trial of moments", "energy_eV": 0.16, "face": "upper", "height_over_the_host's_outermost_atom_ang": 1.49, "neighbours_ang": "1 Si at 1.491", "moment_muB": 0.0}, {"start": "a trial of moments on the proposal", "ended": "as the one given"}, {"start": "a trial of moments on the proposal", "energy_eV": 0.24, "face": "upper", "height_over_the_host's_outermost_atom_ang": 1.36, "neighbours_ang": "1 Si at 1.491", "moment_muB": 0.0}, {"start": "a trial of moments on the proposal", "energy_eV": 0.47, "face": "upper", "height_over_the_host's_outermost_atom_ang": 1.41, "neighbours_ang": "1 Si at 1.493", "moment_muB": 0.01}, {"start": "a trial of moments on the proposal", "energy_eV": 0.16, "face": "upper", "height_over_the_host's_outermost_atom_ang": 1.49, "neighbours_ang": "1 Si at 1.490", "moment_muB": 0.0}, {"start": "a shake of the best", "energy_eV": 0.0}], "structure": {"cell_ang": [[7.693, 0.0, 0.0], [3.847, 6.663, 0.0], [0.0, 0.0, 29.0]], "atoms_ang": ["Si 1.921 0.012 5.850", "Si 3.844 1.128 6.353", "Si 3.844 2.311 9.367", "Si 5.768 3.330 10.245", "Si 5.768 3.331 12.532", "Si 7.691 4.442 13.317", "Si 7.691 4.442 15.672", "Si 9.614 5.552 16.458", "Si 9.614 5.552 18.811", "Si 11.538 6.659 19.593", "Si 11.538 6.657 21.962", "Si 13.458 7.775 22.650", "Si 3.844 3.308 7.151", "Si 5.768 4.699 7.146", "Si 5.768 5.497 9.377", "Si 7.691 6.676 10.083", "Si 7.691 6.663 12.532", "Si 9.614 7.773 13.317", "Si 9.614 7.773 15.672", "Si 11.538 8.883 16.458", "Si 11.538 8.884 18.822", "Si 13.464 9.996 19.595", "Si 13.467 9.997 21.962", "Si 15.384 11.105 22.731", "Si 5.768 0.012 5.850", "Si 7.691 1.128 6.353", "Si 7.691 2.311 9.367", "Si 9.614 3.330 10.245", "Si 9.614 3.331 12.532", "Si 11.538 4.442 13.317", "Si 11.538 4.442 15.672", "Si 13.461 5.552 16.458", "Si 13.461 5.552 18.811", "Si 15.384 6.663 19.587", "Si 15.384 6.663 21.962", "Si 17.311 7.775 22.650", "Si 7.691 3.308 7.151", "Si 9.614 4.699 7.146", "Si 9.614 5.497 9.377", "Si 11.538 6.676 10.083", "Si 11.538 6.663 12.532", "Si 13.461 7.773 13.317", "Si 13.461 7.773 15.672", "Si 15.384 8.883 16.458", "Si 15.384 8.884 18.811", "Si 17.304 9.996 19.595", "Si 17.302 9.997 21.962", "Si 19.231 11.101 22.648", "H 3.844 4.442 24.222"]}}, "clean_slab_r2SCAN": {"ionisation_energy_of_the_highest_filled_level_which_may_be_a_surface_state_eV": 4.97, "largest_move_from_the_crystal's_sites_ang": 1.62, "gain_over_the_plane's_own_cell_by_reconstructing_J_per_m2": 0.12}, "rigid_opening_with_guests_r2SCAN": {"columns": ["opening_ang", "energy_J_per_m2", "traction_GPa", "gap_eV", "largest_moment_muB"], "rows": ["0 | 0.0 | -0.05 | 0.0 | –", "0.25 | 0.212 | 14.3 | 0.0 | 0.1", "0.45 | 0.533 | 17.2 | 0.0 | 0.17", "0.55 | 0.706 | 17.5 | 0.0 | 0.19", "0.65 | 0.879 | 17.3 | 0.14 | 0.2", "0.9 | 1.293 | 15.6 | 0.23 | 0.21", "1.4 | 1.961 | 10.7 | 0.0 | 0.22", "2.2 | 2.388 | 2.01 | 0.31 | 0.24", "apart | 2.494 | – | 0.4 | 0.26"]}, "rigid_opening_clean_r2SCAN": {"columns": ["opening_ang", "energy_J_per_m2", "traction_GPa", "gap_eV", "largest_moment_muB"], "rows": ["0 | 0.0 | 0.01 | 0.81 | –", "0.25 | 0.252 | 17.1 | 0.78 | –", "0.45 | 0.648 | 21.6 | 0.74 | –", "0.6 | 0.979 | 22.2 | 0.7 | –", "0.65 | 1.09 | 22.2 | 0.68 | –", "0.9 | 1.627 | 20.5 | 0.51 | –", "1.4 | 2.517 | 13.9 | 0.2 | 0.09", "2.2 | 3.052 | 2.63 | 0.53 | 0.24", "apart | 3.193 | – | 0.68 | 0.26"]}, "notes_on_the_results": {"doubts": ["From either of two starts, a single point for r²SCAN's value kept under half the moments of the state that it repeats, so it may be another magnetic state's.", "From either of two starts, a single point for PBEsol's value kept under half the moments of the state that it repeats, so it may be another magnetic state's.", "From either of two starts, a single point for r²SCAN+rVV10's value kept under half the moments of the state that it repeats, so it may be another magnetic state's.", "The clean slab's relaxation reaches its held middle, whose bonds changed by up to 4.2% and whose forces reach 0.6 eV/Å. So a thicker slab may give a lower work."]}, "run_times": ["r²SCAN relaxation of the crystal, in VASP (2 atoms): 70 s on 16 vCPUs (AMD EPYC).", "a search of cuts and their faces on the learned potential PET-MAD (12 atoms): 92 s on 16 vCPUs (AMD EPYC).", "r²SCAN relaxation of a slab, in VASP, 2 runs (12 atoms): 86 to 318 s each on 16 vCPUs (AMD EPYC).", "r²SCAN relaxation of a slab, from a shake, in VASP (12 atoms): 446 s on 16 vCPUs (AMD EPYC).", "a search of faces in a wider cell on the learned potential PET-MAD (48 atoms): 636 s on 16 vCPUs (AMD EPYC).", "r²SCAN relaxation of a slab, in VASP, 14 runs (48 to 49 atoms): 457 to 6,397 s each on 32 vCPUs (AMD EPYC, Intel Xeon).", "r²SCAN trial of moments, in VASP, 3 runs (48 to 49 atoms): 227 to 855 s each on 32 vCPUs (AMD EPYC, Intel Xeon).", "r²SCAN relaxation of a slab, from a shake, in VASP, 2 runs (48 to 49 atoms): 755 to 1,398 s each on 32 vCPUs (AMD EPYC, Intel Xeon).", "a search of a guest's sites on the learned potential PET-MAD (48 atoms): 489 s on 16 vCPUs (AMD EPYC).", "r²SCAN single point of the closed cell, in VASP, 7 runs (48 to 49 atoms): 81 to 1,249 s each on 32 vCPUs (AMD EPYC, Intel Xeon).", "r²SCAN single point of a slab, in VASP, 6 runs (48 to 49 atoms): 183 to 3,118 s each on 32 vCPUs (AMD EPYC, Intel Xeon).", "r²SCAN single point of a partly opened cut, in VASP, 14 runs (48 to 49 atoms): 276 to 7,144 s each on 32 vCPUs (AMD EPYC, Intel Xeon).", "PBEsol relaxation of the crystal, in VASP (2 atoms): 32 s on 16 vCPUs (AMD EPYC).", "PBEsol single point of the closed cell, in VASP, 3 runs (48 to 49 atoms): 169 to 622 s each on 32 vCPUs (AMD EPYC, Intel Xeon).", "PBEsol single point of a slab, in VASP, 5 runs (48 to 49 atoms): 252 to 792 s each on 32 vCPUs (AMD EPYC, Intel Xeon).", "PBEsol single point of a partly opened cut, in VASP, 3 runs (48 to 49 atoms): 192 to 687 s each on 32 vCPUs (AMD EPYC).", "r²SCAN+rVV10 single point of the closed cell, in VASP, 3 runs (48 to 49 atoms): 170 to 890 s each on 32 vCPUs (AMD EPYC, Intel Xeon).", "r²SCAN+rVV10 single point of a slab, in VASP, 4 runs (48 to 49 atoms): 531 to 1,614 s each on 32 vCPUs (AMD EPYC, Intel Xeon).", "r²SCAN+rVV10 single point of a partly opened cut, in VASP, 2 runs (48 to 49 atoms): 390 to 749 s each on 32 vCPUs (AMD EPYC, Intel Xeon).", "HSE06 single point of the closed cell, in VASP, 4 runs (48 to 49 atoms): 252 to 1,082 s each on 32 vCPUs (AMD EPYC, Intel Xeon).", "HSE06 single point of a slab, in VASP, 2 runs (48 to 49 atoms): 743 to 1,568 s each on 32 vCPUs (AMD EPYC, Intel Xeon).", "a search of a guest's sites under the faces on the learned potential PET-MAD, 2 runs (48 atoms): 41 to 66 s each on 16 vCPUs (AMD EPYC, Intel Xeon).", "a search of a guest's sites in the crystal on the learned potential PET-MAD (48 atoms): 161 s on 16 vCPUs (AMD EPYC).", "r²SCAN relaxation of the crystal with its guest, in VASP, 5 runs (49 atoms): 289 to 571 s each on 32 vCPUs (AMD EPYC, Intel Xeon).", "r²SCAN relaxation of the crystal with its guest, from a shake, in VASP (49 atoms): 1,109 s on 32 vCPUs (AMD EPYC)."]}